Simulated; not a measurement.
{"formula": "La2Tc2O9", "space_group": "P-1", "property": "altermagnetism and spin splitting", "method": {"name": "r²SCAN", "program": "dft", "known_error": "Its classing of a given order agreed with a second analysis for all 137 antiferromagnets in our tests, so it is as sure as the calculated order and structure."}, "notes": ["The remaining notes are on the crystal's structure and ground state.", "r²SCAN can choose the wrong magnetic order, or give one to a crystal that really has none."], "caution": "The crystal's structure or ground state is in some doubt; see the notes after the results.", "values": {"is_altermagnet": false, "largest_spin_moment_within_a_sphere_μB": 0.65}, "structure": {"cell": {"a": 6.993, "b": 7.294, "c": 7.213, "alpha": 72.15, "beta": 83.97, "gamma": 84.84}, "sites": [["La", "2i", 0.1212, 0.4147, 0.2581], ["La", "2i", 0.3523, 0.8392, 0.7367], ["Tc", "2i", 0.2207, 0.9357, 0.275], ["Tc", "2i", 0.3463, 0.3493, 0.7999], ["O", "2i", 0.0035, 0.0847, 0.238], ["O", "2i", 0.1559, 0.7447, 0.4841], ["O", "2i", 0.1547, 0.3576, 0.6517], ["O", "2i", 0.1818, 0.5458, 0.9017], ["O", "2i", 0.2345, 0.8347, 0.0828], ["O", "2i", 0.307, 0.0897, 0.414], ["O", "2i", 0.3479, 0.2056, 0.0543], ["O", "2i", 0.4707, 0.4734, 0.2787], ["O", "2i", 0.4914, 0.1536, 0.7103]], "relaxed_in": "r²SCAN", "starting_structure": "a guess, made by putting other elements into another crystal's structure, and relaxing or resizing it with learned potentials"}, "ground_state": {"method": "r²SCAN", "program": "dft", "energy_above_hull_meV_per_atom": 0, "magnetic_order": "antiferromagnetic"}, "notes_on_the_results": {"notes": ["In the calculated order, spins are parallel out to 4.61 Å, and opposed in all of the Tc2–Tc2 pairs at 4.88 Å and in all at 5.41 Å. That leaves out the Tc atoms with smaller moments. An element's sites are numbered as they come in the structure. The real crystal's pattern can be another.", "It isn't an altermagnet, since a translation takes one spin's atoms to the other's, which makes the two spins' bands the same at every k-point. None of the orders that were searched is one.", "The remaining notes are on the crystal's structure and ground state.", "Without a U, the gap in r²SCAN of a compound with moments on an open d shell can be several times too narrow."]}}